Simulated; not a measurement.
{"series": "Thermal ALD from MoI4 and SiHCl3 and then H2", "what_changes": "the film or its face", "about": "These values are gathered from the members' own records, and the series may have further members that aren't given here. A pair of members is compared in the methods that have both. The methods disagree on it if two put it in opposite orders, each by more than any stated margin, and it's otherwise too close to tell if one is within that margin. Signs are counted likewise. A percentage is null where the mean size is within the margin. Agreement between methods doesn't show that they're right.", "quantities": [{"quantity": "the lowest temperature at which the film grows, limited or not, in K", "methods_and_checks": ["Our own mean-field simulations of thermal ALD on one face of the film, every 25 °C from 50 to 650 °C, with rate constants from plane-wave DFT: rev-vdW-DF2's structures and vibrations, and each functional's single points. Doses are 10 Pa of the precursor for 2 s and 100 Pa of each co-reactant for 10 s. optB88-vdW is close kin to rev-vdW-DF2, and RPBE has no dispersion, which can give a molecule a false barrier to landing. The model has only the film's own surface and buries free carbon only where a quantity says so, so it can miss the decomposition that ends a real window. It assumes that by-products never return, so that an uphill cycle can run, that a dose of Si or B limits itself, and that just one layer of a compound film can react in a cycle, and mixes freely. It also assumes that H and a co-reactant's own species don't crowd the precursor's, though in DFT's layers they do. Many windows rest on that, so a note gives rev-vdW-DF2's value with shared crowding where it differs. Each cycle has its own list of steps, whose choice can change a carbon-bearing precursor's growth hundreds of times, and decide whether there is any. A full layer can jam, since a step's products need their whole size in it, which can give a false lack of growth. Growth can be very sensitive to those sizes: making one residue 7% smaller cut one cycle's a hundredfold, and giving fragments that differ only in H their own sizes, in place of one, moved some onsets by over 200 K, in several functionals alike. Growth counts as the film's where it's near its composition, the precursor doesn't go on depositing with its residues, and no one foreign solid stays favoured, with over one atom a nm² of its foreign elements on the face, through all the doses (in unlimited growth, the precursor's) of the last cycle, or of most of the last ones where they swing. One usually is after some dose, so a real film may be impure. Growth doesn't count as self-limited where a longer dose of the precursor, or of a co-reactant with Al or Zn, was found to raise the deposit steeply, to several layers. All four functionals put every checked deposition from a halide, a carbonyl or RuO4 too far uphill, by about half of its enthalpy's mean size, so a lack of growth, or etching, may be false even where they agree. This model missed our pass mark against published processes (70% of each outcome right, and temperatures within 50 K, better than guessing their median and 75% in order). So did an earlier version, whose cases guided its changes. It ran at its own doses, on flat faces, and is fitted to no case, but wasn't built blind to any. Growth counted, self-limited or not, at any temperature that the paper tried, unless one foreign solid stayed favoured. The figures are rev-vdW-DF2's. Its new cases are too few for a pass. Of 6 processes that grew the metal, it grew it in 3, but all of those are just old cases with one more dose. In 6 that grew an oxide or a nitride, it grew no metal, but nothing else either. For 7 precursors, its temperatures of decomposition were a mean 219 K from the published ones (42% of the absolute temperature; +162 K with its sign), or 120 K (23%; +40 K) if their carbon can become graphite, against 85 K for guessing their median. Many of the published ones are only upper bounds, and one is disputed. On the old cases, which are no test of the changes, it grew the metal in 19 of the 24 that did (RPBE in 4, and rev-vdW-DF2 in 2 if every adsorbate crowds every other), and wrongly in 3 of the 11 that didn't. It was off by 78 K (16%; +58 K) in 18 lowest reported temperatures of growth, against 47 K for guessing, and by 267 K (50%; +255 K) in 8 of decomposition, or 126 K (24%; +37 K) with graphite, against 86 K. Temperatures outside 50 to 650 °C count as those ends, and without graphite 9 of the 15 precursors didn't decompose below 650 °C. Most of the processes that grew the metal burn the ligands of Ru, Rh or Ir, and none confirms the model's growth from a chloride, or of a silicide or an aluminide. The model also missed our pass mark on published processes for Co, Cu, Ni, Pt, W and four nitrides, with no silicide or aluminide among them. They were listed beforehand, but the model was then changed after runs on closely related cycles, and a few weren't calculated. In rev-vdW-DF2 it grew the metal in 13 of 15 that did (7 if every adsorbate crowds every other, and 4 in RPBE), though two of those were only a Cu precursor's own decomposition. The count stayed at 13 until more of nitrogen's steps were added, which made it 14, but that came after these results had been seen, so the gain is no test. It grew the metal in just 2 of 12 more that had been set aside as poorer tests. It grew a conducting nitride in 2 of 10 that did, and only from 450 °C. Of 28 that gave an oxide, another nitride or nothing, it wrongly grew the conductor in 11 (4 with that crowding), and nothing in 14. With O₂ or O₃ as the only co-reactant, all 12 processes of Co, Cu, Ni and W really gave oxides, but it gave the metal in 7. It was off by a mean 122 K (23% of the absolute temperature; +89 K with its sign) in 11 lowest reported temperatures of growth, most of all on the nitrides, against 79 K for guessing their median. In 11 temperatures of decomposition, many only bounds and none on Cu or Ni, it was off by 264 K (51%; +264 K), or 135 K (26%; +84 K) with graphite, against 66 K. Those figures count as 650 °C the 2 that didn't grow below that, and the 7 that didn't decompose (1 with graphite)."], "members": [{"member": "Mo₃Si(110)", "note": "None up to 923 K in RPBE. With shared crowding, none. The cycles already deposit from 698 K in r²SCAN+rVV10 (solid MoI2), and only the favouring of that solid keeps this from counting. How much of it would form wasn't calculated. At 125 °C rev-vdW-DF2 favours solid MoI2 after MoI4, by 0.08 eV an atom. The model keeps such atoms on top, for another dose to remove, so a real film may be less pure, or that solid. Any metal from the precursor by itself grows at this compound face's rates, though it would soon cover the face, so such growth may be false. MoI3 leaves as fast as its vapour pressure in the model allows at 425 to 450 °C in r²SCAN+rVV10. That rate is an upper bound, and the pressure can be several powers of ten off, so any etching, onset or end of growth there is unsure. In rev-vdW-DF2 MoI4's dose is over 10,000 times its vapour pressure at 50 to 75 °C, so it would probably just condense there. The model doesn't let it, so any growth there may be false. Whether the film grows up to 400 °C in rev-vdW-DF2 is reversed if a metal atom can join or leave the film with one halogen, as at a kink.", "rev-vdW-DF2": 373.0, "r²SCAN+rVV10": 723.0, "optB88-vdW": 373.0}, {"member": "Mo₅Si₃(110)", "note": "None up to 923 K in optB88-vdW and RPBE. With shared crowding, none. Any metal from the precursor by itself grows at this compound face's rates, though it would soon cover the face, so such growth may be false. MoI3 leaves as fast as its vapour pressure in the model allows at 400 to 500 °C in rev-vdW-DF2; 425 to 550 °C in r²SCAN+rVV10; 425 to 500 °C in optB88-vdW. That rate is an upper bound, and the pressure can be several powers of ten off, so any etching, onset or end of growth there is unsure. In rev-vdW-DF2 MoI4's dose is over 10,000 times its vapour pressure at 50 to 75 °C, so it would probably just condense there. The model doesn't let it, so any growth there may be false. Growth counts as self-limited at 500 to 525 °C in r²SCAN+rVV10, though it's unlimited at a lower temperature. Only thresholds tell the two apart, so it may still rise in step with the dose.", "rev-vdW-DF2": 673.0, "r²SCAN+rVV10": 748.0}, {"member": "hexagonal MoSi₂(10-11)", "note": "None up to 923 K in rev-vdW-DF2, r²SCAN+rVV10, optB88-vdW and RPBE. Any metal from the precursor by itself grows at this compound face's rates, though it would soon cover the face, so such growth may be false. MoI3 leaves as fast as its vapour pressure in the model allows at 425 °C in r²SCAN+rVV10. That rate is an upper bound, and the pressure can be several powers of ten off, so any etching, onset or end of growth there is unsure. In rev-vdW-DF2 MoI4's dose is over 10,000 times its vapour pressure at 50 to 75 °C, so it would probably just condense there. The model doesn't let it, so any growth there may be false. Near or below the simulated amounts of Cl* and I*, DFT's layers rebuild the face or react, so their saturation is unsure, and a real face may go on reacting."}, {"member": "tetragonal MoSi₂(110)", "note": "With shared crowding, 623 K. Any metal from the precursor by itself grows at this compound face's rates, though it would soon cover the face, so such growth may be false. MoI3 leaves as fast as its vapour pressure in the model allows at 400 to 475 °C in rev-vdW-DF2; 425 to 575 °C in r²SCAN+rVV10; 425 to 500 °C in optB88-vdW. That rate is an upper bound, and the pressure can be several powers of ten off, so any etching, onset or end of growth there is unsure. In rev-vdW-DF2 MoI4's dose is over 10,000 times its vapour pressure at 50 to 75 °C, so it would probably just condense there. The model doesn't let it, so any growth there may be false.", "rev-vdW-DF2": 473.0, "r²SCAN+rVV10": 548.0, "optB88-vdW": 423.0, "RPBE": 448.0}, {"member": "tetragonal MoSi₂(112)", "note": "None up to 923 K in rev-vdW-DF2, r²SCAN+rVV10, optB88-vdW and RPBE. Any metal from the precursor by itself grows at this compound face's rates, though it would soon cover the face, so such growth may be false. MoI3 leaves as fast as its vapour pressure in the model allows at 425 °C in r²SCAN+rVV10. That rate is an upper bound, and the pressure can be several powers of ten off, so any etching, onset or end of growth there is unsure. In rev-vdW-DF2 MoI4's dose is over 10,000 times its vapour pressure at 50 to 75 °C, so it would probably just condense there. The model doesn't let it, so any growth there may be false."}], "agreement": {"margin": 25.0, "all methods but RPBE": {"on_each_member's_sign": {"agree": 3, "disagree": 0}, "on_each_pair's_order": {"agree": 1, "disagree": 1, "too_close_to_tell": 1}}, "all methods": {"on_each_member's_sign": {"agree": 3, "disagree": 0}, "on_each_pair's_order": {"agree": 1, "disagree": 1, "too_close_to_tell": 1}}, "r²SCAN+rVV10 against rev-vdW-DF2": {"on_each_member's_sign": {"agree": 3, "disagree": 0}, "on_each_pair's_order": {"agree": 1, "disagree": 1, "too_close_to_tell": 1}, "mean_difference": 167.0, "mean_absolute_difference_as_percent_of_the_mean_size": 32.9, "mean_absolute_difference_in_changes_between_members_as_percent_of_their_mean_size": 91.7}, "optB88-vdW against rev-vdW-DF2": {"on_each_member's_sign": {"agree": 2, "disagree": 0}, "on_each_pair's_order": {"agree": 1, "disagree": 0}, "mean_difference": -25.0, "mean_absolute_difference_as_percent_of_the_mean_size": 5.9, "mean_absolute_difference_in_changes_between_members_as_percent_of_their_mean_size": 50.0}}}, {"quantity": "the lowest temperature at which the precursor by itself goes on depositing its metal, or a carbide, nitride, oxide or phosphide of it, in K", "methods_and_checks": ["Our own mean-field simulations of thermal ALD on one face of the film, every 25 °C from 50 to 650 °C, with rate constants from plane-wave DFT: rev-vdW-DF2's structures and vibrations, and each functional's single points. Doses are 10 Pa of the precursor for 2 s and 100 Pa of each co-reactant for 10 s. optB88-vdW is close kin to rev-vdW-DF2, and RPBE has no dispersion, which can give a molecule a false barrier to landing. The model has only the film's own surface and buries free carbon only where a quantity says so, so it can miss the decomposition that ends a real window. It assumes that by-products never return, so that an uphill cycle can run, that a dose of Si or B limits itself, and that just one layer of a compound film can react in a cycle, and mixes freely. It also assumes that H and a co-reactant's own species don't crowd the precursor's, though in DFT's layers they do. Many windows rest on that, so a note gives rev-vdW-DF2's value with shared crowding where it differs. Each cycle has its own list of steps, whose choice can change a carbon-bearing precursor's growth hundreds of times, and decide whether there is any. A full layer can jam, since a step's products need their whole size in it, which can give a false lack of growth. Growth can be very sensitive to those sizes: making one residue 7% smaller cut one cycle's a hundredfold, and giving fragments that differ only in H their own sizes, in place of one, moved some onsets by over 200 K, in several functionals alike. Growth counts as the film's where it's near its composition, the precursor doesn't go on depositing with its residues, and no one foreign solid stays favoured, with over one atom a nm² of its foreign elements on the face, through all the doses (in unlimited growth, the precursor's) of the last cycle, or of most of the last ones where they swing. One usually is after some dose, so a real film may be impure. Growth doesn't count as self-limited where a longer dose of the precursor, or of a co-reactant with Al or Zn, was found to raise the deposit steeply, to several layers. All four functionals put every checked deposition from a halide, a carbonyl or RuO4 too far uphill, by about half of its enthalpy's mean size, so a lack of growth, or etching, may be false even where they agree. This model missed our pass mark against published processes (70% of each outcome right, and temperatures within 50 K, better than guessing their median and 75% in order). So did an earlier version, whose cases guided its changes. It ran at its own doses, on flat faces, and is fitted to no case, but wasn't built blind to any. Growth counted, self-limited or not, at any temperature that the paper tried, unless one foreign solid stayed favoured. The figures are rev-vdW-DF2's. Its new cases are too few for a pass. Of 6 processes that grew the metal, it grew it in 3, but all of those are just old cases with one more dose. In 6 that grew an oxide or a nitride, it grew no metal, but nothing else either. For 7 precursors, its temperatures of decomposition were a mean 219 K from the published ones (42% of the absolute temperature; +162 K with its sign), or 120 K (23%; +40 K) if their carbon can become graphite, against 85 K for guessing their median. Many of the published ones are only upper bounds, and one is disputed. On the old cases, which are no test of the changes, it grew the metal in 19 of the 24 that did (RPBE in 4, and rev-vdW-DF2 in 2 if every adsorbate crowds every other), and wrongly in 3 of the 11 that didn't. It was off by 78 K (16%; +58 K) in 18 lowest reported temperatures of growth, against 47 K for guessing, and by 267 K (50%; +255 K) in 8 of decomposition, or 126 K (24%; +37 K) with graphite, against 86 K. Temperatures outside 50 to 650 °C count as those ends, and without graphite 9 of the 15 precursors didn't decompose below 650 °C. Most of the processes that grew the metal burn the ligands of Ru, Rh or Ir, and none confirms the model's growth from a chloride, or of a silicide or an aluminide. The model also missed our pass mark on published processes for Co, Cu, Ni, Pt, W and four nitrides, with no silicide or aluminide among them. They were listed beforehand, but the model was then changed after runs on closely related cycles, and a few weren't calculated. In rev-vdW-DF2 it grew the metal in 13 of 15 that did (7 if every adsorbate crowds every other, and 4 in RPBE), though two of those were only a Cu precursor's own decomposition. The count stayed at 13 until more of nitrogen's steps were added, which made it 14, but that came after these results had been seen, so the gain is no test. It grew the metal in just 2 of 12 more that had been set aside as poorer tests. It grew a conducting nitride in 2 of 10 that did, and only from 450 °C. Of 28 that gave an oxide, another nitride or nothing, it wrongly grew the conductor in 11 (4 with that crowding), and nothing in 14. With O₂ or O₃ as the only co-reactant, all 12 processes of Co, Cu, Ni and W really gave oxides, but it gave the metal in 7. It was off by a mean 122 K (23% of the absolute temperature; +89 K with its sign) in 11 lowest reported temperatures of growth, most of all on the nitrides, against 79 K for guessing their median. In 11 temperatures of decomposition, many only bounds and none on Cu or Ni, it was off by 264 K (51%; +264 K), or 135 K (26%; +84 K) with graphite, against 66 K. Those figures count as 650 °C the 2 that didn't grow below that, and the 7 that didn't decompose (1 with graphite)."], "members": [{"member": "Mo₃Si(110)", "note": "Any metal from the precursor by itself grows at this compound face's rates, though it would soon cover the face, so such growth may be false. MoI3 leaves as fast as its vapour pressure in the model allows at 425 to 450 °C in r²SCAN+rVV10. That rate is an upper bound, and the pressure can be several powers of ten off, so any etching, onset or end of growth there is unsure. In rev-vdW-DF2 MoI4's dose is over 10,000 times its vapour pressure at 50 to 75 °C, so it would probably just condense there. The model doesn't let it, so any growth there may be false.", "rev-vdW-DF2": 423.0, "r²SCAN+rVV10": 498.0, "optB88-vdW": 448.0, "RPBE": 398.0}, {"member": "Mo₅Si₃(110)", "note": "Any metal from the precursor by itself grows at this compound face's rates, though it would soon cover the face, so such growth may be false. MoI3 leaves as fast as its vapour pressure in the model allows at 400 to 500 °C in rev-vdW-DF2; 425 to 550 °C in r²SCAN+rVV10; 425 to 500 °C in optB88-vdW. That rate is an upper bound, and the pressure can be several powers of ten off, so any etching, onset or end of growth there is unsure. In rev-vdW-DF2 MoI4's dose is over 10,000 times its vapour pressure at 50 to 75 °C, so it would probably just condense there. The model doesn't let it, so any growth there may be false.", "rev-vdW-DF2": 698.0, "r²SCAN+rVV10": 798.0, "optB88-vdW": 673.0, "RPBE": 623.0}, {"member": "hexagonal MoSi₂(10-11)", "note": "Any metal from the precursor by itself grows at this compound face's rates, though it would soon cover the face, so such growth may be false. MoI3 leaves as fast as its vapour pressure in the model allows at 425 °C in r²SCAN+rVV10. That rate is an upper bound, and the pressure can be several powers of ten off, so any etching, onset or end of growth there is unsure. In rev-vdW-DF2 MoI4's dose is over 10,000 times its vapour pressure at 50 to 75 °C, so it would probably just condense there. The model doesn't let it, so any growth there may be false. Near or below the simulated amounts of I*, DFT's layers rebuild the face or react, so their saturation is unsure, and a real face may go on reacting.", "rev-vdW-DF2": 423.0, "r²SCAN+rVV10": 498.0, "optB88-vdW": 423.0, "RPBE": 448.0}, {"member": "tetragonal MoSi₂(110)", "note": "Any metal from the precursor by itself grows at this compound face's rates, though it would soon cover the face, so such growth may be false. MoI3 leaves as fast as its vapour pressure in the model allows at 400 to 475 °C in rev-vdW-DF2; 425 to 575 °C in r²SCAN+rVV10; 425 to 500 °C in optB88-vdW. That rate is an upper bound, and the pressure can be several powers of ten off, so any etching, onset or end of growth there is unsure. In rev-vdW-DF2 MoI4's dose is over 10,000 times its vapour pressure at 50 to 75 °C, so it would probably just condense there. The model doesn't let it, so any growth there may be false.", "rev-vdW-DF2": 648.0, "r²SCAN+rVV10": 748.0, "optB88-vdW": 648.0, "RPBE": 573.0}, {"member": "tetragonal MoSi₂(112)", "note": "Any metal from the precursor by itself grows at this compound face's rates, though it would soon cover the face, so such growth may be false. MoI3 leaves as fast as its vapour pressure in the model allows at 425 °C in r²SCAN+rVV10. That rate is an upper bound, and the pressure can be several powers of ten off, so any etching, onset or end of growth there is unsure. In rev-vdW-DF2 MoI4's dose is over 10,000 times its vapour pressure at 50 to 75 °C, so it would probably just condense there. The model doesn't let it, so any growth there may be false.", "rev-vdW-DF2": 573.0, "r²SCAN+rVV10": 598.0, "optB88-vdW": 598.0, "RPBE": 573.0}], "agreement": {"margin": 25.0, "all methods but RPBE": {"on_each_member's_sign": {"agree": 5, "disagree": 0}, "on_each_pair's_order": {"agree": 8, "disagree": 0, "too_close_to_tell": 2}}, "all methods": {"on_each_member's_sign": {"agree": 5, "disagree": 0}, "on_each_pair's_order": {"agree": 7, "disagree": 0, "too_close_to_tell": 3}}, "r²SCAN+rVV10 against rev-vdW-DF2": {"on_each_member's_sign": {"agree": 5, "disagree": 0}, "on_each_pair's_order": {"agree": 9, "disagree": 0, "too_close_to_tell": 1}, "mean_absolute_difference_as_percent_of_the_mean_size": 13.6, "mean_absolute_difference_in_changes_between_members_as_percent_of_their_mean_size": 22.6}, "optB88-vdW against rev-vdW-DF2": {"on_each_member's_sign": {"agree": 5, "disagree": 0}, "on_each_pair's_order": {"agree": 8, "disagree": 0, "too_close_to_tell": 2}, "mean_difference": 5.0, "mean_absolute_difference_as_percent_of_the_mean_size": 2.7, "mean_absolute_difference_in_changes_between_members_as_percent_of_their_mean_size": 16.1}, "RPBE against rev-vdW-DF2": {"on_each_member's_sign": {"agree": 5, "disagree": 0}, "on_each_pair's_order": {"agree": 8, "disagree": 0, "too_close_to_tell": 2}, "mean_difference": -30.0, "mean_absolute_difference_as_percent_of_the_mean_size": 7.2, "mean_absolute_difference_in_changes_between_members_as_percent_of_their_mean_size": 35.5}}}, {"quantity": "the width of the film's window of self-limited growth up to 400 °C, in K (25 for each temperature in it)", "methods_and_checks": ["Our own mean-field simulations of thermal ALD on one face of the film, every 25 °C from 50 to 650 °C, with rate constants from plane-wave DFT: rev-vdW-DF2's structures and vibrations, and each functional's single points. Doses are 10 Pa of the precursor for 2 s and 100 Pa of each co-reactant for 10 s. optB88-vdW is close kin to rev-vdW-DF2, and RPBE has no dispersion, which can give a molecule a false barrier to landing. The model has only the film's own surface and buries free carbon only where a quantity says so, so it can miss the decomposition that ends a real window. It assumes that by-products never return, so that an uphill cycle can run, that a dose of Si or B limits itself, and that just one layer of a compound film can react in a cycle, and mixes freely. It also assumes that H and a co-reactant's own species don't crowd the precursor's, though in DFT's layers they do. Many windows rest on that, so a note gives rev-vdW-DF2's value with shared crowding where it differs. Each cycle has its own list of steps, whose choice can change a carbon-bearing precursor's growth hundreds of times, and decide whether there is any. A full layer can jam, since a step's products need their whole size in it, which can give a false lack of growth. Growth can be very sensitive to those sizes: making one residue 7% smaller cut one cycle's a hundredfold, and giving fragments that differ only in H their own sizes, in place of one, moved some onsets by over 200 K, in several functionals alike. Growth counts as the film's where it's near its composition, the precursor doesn't go on depositing with its residues, and no one foreign solid stays favoured, with over one atom a nm² of its foreign elements on the face, through all the doses (in unlimited growth, the precursor's) of the last cycle, or of most of the last ones where they swing. One usually is after some dose, so a real film may be impure. Growth doesn't count as self-limited where a longer dose of the precursor, or of a co-reactant with Al or Zn, was found to raise the deposit steeply, to several layers. All four functionals put every checked deposition from a halide, a carbonyl or RuO4 too far uphill, by about half of its enthalpy's mean size, so a lack of growth, or etching, may be false even where they agree. This model missed our pass mark against published processes (70% of each outcome right, and temperatures within 50 K, better than guessing their median and 75% in order). So did an earlier version, whose cases guided its changes. It ran at its own doses, on flat faces, and is fitted to no case, but wasn't built blind to any. Growth counted, self-limited or not, at any temperature that the paper tried, unless one foreign solid stayed favoured. The figures are rev-vdW-DF2's. Its new cases are too few for a pass. Of 6 processes that grew the metal, it grew it in 3, but all of those are just old cases with one more dose. In 6 that grew an oxide or a nitride, it grew no metal, but nothing else either. For 7 precursors, its temperatures of decomposition were a mean 219 K from the published ones (42% of the absolute temperature; +162 K with its sign), or 120 K (23%; +40 K) if their carbon can become graphite, against 85 K for guessing their median. Many of the published ones are only upper bounds, and one is disputed. On the old cases, which are no test of the changes, it grew the metal in 19 of the 24 that did (RPBE in 4, and rev-vdW-DF2 in 2 if every adsorbate crowds every other), and wrongly in 3 of the 11 that didn't. It was off by 78 K (16%; +58 K) in 18 lowest reported temperatures of growth, against 47 K for guessing, and by 267 K (50%; +255 K) in 8 of decomposition, or 126 K (24%; +37 K) with graphite, against 86 K. Temperatures outside 50 to 650 °C count as those ends, and without graphite 9 of the 15 precursors didn't decompose below 650 °C. Most of the processes that grew the metal burn the ligands of Ru, Rh or Ir, and none confirms the model's growth from a chloride, or of a silicide or an aluminide. The model also missed our pass mark on published processes for Co, Cu, Ni, Pt, W and four nitrides, with no silicide or aluminide among them. They were listed beforehand, but the model was then changed after runs on closely related cycles, and a few weren't calculated. In rev-vdW-DF2 it grew the metal in 13 of 15 that did (7 if every adsorbate crowds every other, and 4 in RPBE), though two of those were only a Cu precursor's own decomposition. The count stayed at 13 until more of nitrogen's steps were added, which made it 14, but that came after these results had been seen, so the gain is no test. It grew the metal in just 2 of 12 more that had been set aside as poorer tests. It grew a conducting nitride in 2 of 10 that did, and only from 450 °C. Of 28 that gave an oxide, another nitride or nothing, it wrongly grew the conductor in 11 (4 with that crowding), and nothing in 14. With O₂ or O₃ as the only co-reactant, all 12 processes of Co, Cu, Ni and W really gave oxides, but it gave the metal in 7. It was off by a mean 122 K (23% of the absolute temperature; +89 K with its sign) in 11 lowest reported temperatures of growth, most of all on the nitrides, against 79 K for guessing their median. In 11 temperatures of decomposition, many only bounds and none on Cu or Ni, it was off by 264 K (51%; +264 K), or 135 K (26%; +84 K) with graphite, against 66 K. Those figures count as 650 °C the 2 that didn't grow below that, and the 7 that didn't decompose (1 with graphite)."], "members": [{"member": "Mo₃Si(110)", "note": "With shared crowding, 0 K. At 125 °C rev-vdW-DF2 favours solid MoI2 after MoI4, by 0.08 eV an atom. The model keeps such atoms on top, for another dose to remove, so a real film may be less pure, or that solid. Any metal from the precursor by itself grows at this compound face's rates, though it would soon cover the face, so such growth may be false. MoI3 leaves as fast as its vapour pressure in the model allows at 425 to 450 °C in r²SCAN+rVV10. That rate is an upper bound, and the pressure can be several powers of ten off, so any etching, onset or end of growth there is unsure. In rev-vdW-DF2 MoI4's dose is over 10,000 times its vapour pressure at 50 to 75 °C, so it would probably just condense there. The model doesn't let it, so any growth there may be false. Whether the film grows up to 400 °C in rev-vdW-DF2 is reversed if a metal atom can join or leave the film with one halogen, as at a kink.", "r²SCAN+rVV10": 0.0, "RPBE": 0.0}, {"member": "Mo₅Si₃(110)", "note": "Any metal from the precursor by itself grows at this compound face's rates, though it would soon cover the face, so such growth may be false. MoI3 leaves as fast as its vapour pressure in the model allows at 400 to 500 °C in rev-vdW-DF2; 425 to 550 °C in r²SCAN+rVV10; 425 to 500 °C in optB88-vdW. That rate is an upper bound, and the pressure can be several powers of ten off, so any etching, onset or end of growth there is unsure. In rev-vdW-DF2 MoI4's dose is over 10,000 times its vapour pressure at 50 to 75 °C, so it would probably just condense there. The model doesn't let it, so any growth there may be false. Growth counts as self-limited at 500 to 525 °C in r²SCAN+rVV10, though it's unlimited at a lower temperature. Only thresholds tell the two apart, so it may still rise in step with the dose.", "rev-vdW-DF2": 0.0, "r²SCAN+rVV10": 0.0, "optB88-vdW": 0.0, "RPBE": 0.0}, {"member": "hexagonal MoSi₂(10-11)", "note": "Any metal from the precursor by itself grows at this compound face's rates, though it would soon cover the face, so such growth may be false. MoI3 leaves as fast as its vapour pressure in the model allows at 425 °C in r²SCAN+rVV10. That rate is an upper bound, and the pressure can be several powers of ten off, so any etching, onset or end of growth there is unsure. In rev-vdW-DF2 MoI4's dose is over 10,000 times its vapour pressure at 50 to 75 °C, so it would probably just condense there. The model doesn't let it, so any growth there may be false. Near or below the simulated amounts of Cl* and I*, DFT's layers rebuild the face or react, so their saturation is unsure, and a real face may go on reacting.", "rev-vdW-DF2": 0.0, "r²SCAN+rVV10": 0.0, "optB88-vdW": 0.0, "RPBE": 0.0}, {"member": "tetragonal MoSi₂(110)", "note": "With shared crowding, 25 K. Any metal from the precursor by itself grows at this compound face's rates, though it would soon cover the face, so such growth may be false. MoI3 leaves as fast as its vapour pressure in the model allows at 400 to 475 °C in rev-vdW-DF2; 425 to 575 °C in r²SCAN+rVV10; 425 to 500 °C in optB88-vdW. That rate is an upper bound, and the pressure can be several powers of ten off, so any etching, onset or end of growth there is unsure. In rev-vdW-DF2 MoI4's dose is over 10,000 times its vapour pressure at 50 to 75 °C, so it would probably just condense there. The model doesn't let it, so any growth there may be false."}, {"member": "tetragonal MoSi₂(112)", "note": "Any metal from the precursor by itself grows at this compound face's rates, though it would soon cover the face, so such growth may be false. MoI3 leaves as fast as its vapour pressure in the model allows at 425 °C in r²SCAN+rVV10. That rate is an upper bound, and the pressure can be several powers of ten off, so any etching, onset or end of growth there is unsure. In rev-vdW-DF2 MoI4's dose is over 10,000 times its vapour pressure at 50 to 75 °C, so it would probably just condense there. The model doesn't let it, so any growth there may be false.", "rev-vdW-DF2": 0.0, "r²SCAN+rVV10": 0.0, "optB88-vdW": 0.0, "RPBE": 0.0}]}]}